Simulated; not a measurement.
{"subject": "a clean grain boundary", "material": "TiN (rock salt)", "boundary": "Σ33 (714)[11-2] symmetric tilt boundary", "method": "Plane-wave PAW DFT in our DFT code, at 0 K, without vibrations or spin–orbit coupling. The cell is a periodic bicrystal of 184 atoms, with two equivalent boundaries about 13 Å apart. r²SCAN relaxed its atoms (to 0.01 eV/Å, from a shaken start in place of the program's test for saddles) and its third vector, with the other two held at r²SCAN's bulk lattice. The boundary's energy is the bicrystal's excess over the perfect crystal, on the same k-points in the plane. The work of separation is the energy to part one boundary into two faces in the same repeat, so it has no plastic work and no larger reconstruction. The faces are as the cut leaves them, and may keep part of the boundary. r²SCAN relaxed the faces on a coarser mesh, and their energy is on the bicrystal's. The values in PBEsol and RPBE are single points on r²SCAN's structures, scaled evenly to each method's own bulk volume. The bicrystal's mesh has 54 k-points, a Gaussian smearing of 0.15 eV is extrapolated to none, and the smooth cutoff's middle is 510 eV in r²SCAN, 480 eV in PBEsol and 480 eV in RPBE. The search for lower electronic states was on for these energies.", "search": "Potentials only proposed the structures. 867 trials, many with annealing, varied the grains' slide and the boundary's number of atoms, in one coincidence cell alone, at the crystal's own composition. Most ran on the learned potential NEP89, and the learned potential PET-MAD ranked the best. The first two searches, which were independent, ended on the same energy. r²SCAN relaxed 3 candidates, and this is the lowest that ended soundly, or the simplest within 0.003 J/m² plus 0.7% of it. The cut is the weakest that the potential found among 138 flat and wavy ones.", "lab_check": "Our energies of conducting compounds' boundaries have no lab check, as we found no usable measurement.", "our_tests": "These are of samples from all our crystals. Of 62 boundaries searched again, about three times as long and from other seeds, 4 fell by 3 to 5% in energy and no other by over 1%. In 30, grains 1.7 times as thick changed the energy by 1.3% on average (at most 6.5%), and the excess volume by 0.03 Å (10% of its mean). Relaxing 13 again, with no symmetry and the program's own tolerances and test for saddles, left 12 within 0.5%, while one grain of the other transformed. On six, VASP's r²SCAN was within 3% of our DFT code's in the work of separation, and in the energy within 4%, or 0.003 J/m² for a twin of 0.02.", "doubts": ["Its work of separation is an upper bound, as a larger repeat or a further search may find a weaker cut."], "geometry": {"relation": "The upper grain is the lower one turned by 180° about the boundary's normal.", "disorientation_deg": 33.6, "lower_grain's_directions": {"x": "[11-2]", "y": "[-131]"}, "r²SCAN_lattice_constants_A": [4.232, 4.232, 4.232], "in_series": ["symmetric tilt about [11-2], at 117.0° (the tilt angle, which is 0° on (1-10))"]}, "boundary_energy_J_m2": {"r²SCAN": 2.408, "PBEsol": 2.536, "RPBE": 2.02}, "work_of_separation_J_m2": {"r²SCAN": 2.72, "PBEsol": 2.81, "RPBE": 1.97}, "agreement": "The methods agree on the sign of the boundary's energy, and span 21% of r²SCAN's value. The methods agree on the sign of the work of separation, and span 31% of r²SCAN's value.", "r²SCAN_plain_faces": {"about": "r²SCAN relaxed the perfect crystal's slab, 14 Å thick or more and in its smallest repeat, at the flat cut on this plane that the potential found weakest. Where the grains' planes differ, it's the mean of their two slabs. The work to those faces is the work of that cleaving less the boundary's energy.", "work_of_cleaving_the_perfect_crystal_J_m2": 5.16, "work_of_separation_to_those_faces_J_m2": 2.75}, "r²SCAN_form": {"about": "A bond joins unlike atoms within 2.64 Å, so any between like atoms go uncounted. An atom is disturbed if its nearest shells, of twelve or more atoms, lie, as a root mean square, over a tenth of the shortest bond from their places in either grain. A hole's radius is the distance from its middle to the nearest nucleus. Counts are for one boundary.", "excess_volume_A3_per_A2": 0.59, "repeat_in_coincidence_cells": 1, "repeat's_area_A2": 72.8, "the_boundary's_plane_is": "no mirror or glide plane", "disturbed_atoms_per_nm2": 59.1, "net_bonds_missing_per_nm2": 19.2, "bonds_cut_in_separation_per_nm2": 13.7, "shortest_distances_A": {"bicrystal": {"N–N": 2.54, "N–Ti": 1.91, "Ti–Ti": 2.71}, "bulk": {"N–N": 2.99, "N–Ti": 2.12, "Ti–Ti": 2.99}}, "roomiest_hole's_radius_A": {"bicrystal": 2.15, "bulk": 1.83}}, "r²SCAN_sites": {"about": "The 12 most disturbed of the boundary's unlike sites, and then the bulk's.", "columns": ["element", "height_over_the_boundary_A", "in_each_repeat", "bonds", "shortest_bond_A", "mean_bond_A", "voronoi_volume_A3", "bader_charge_e"], "rows": [["Ti", 0.97, 1, 4, 1.94, 1.99, 11.2, 1.52], ["N", 0.9, 1, 4, 1.91, 1.96, 10.8, -1.54], ["Ti", -0.39, 1, 4, 1.96, 2.03, 11.8, 1.43], ["N", -0.35, 1, 4, 1.91, 1.98, 11.2, -1.54], ["N", 1.07, 1, 6, 2.05, 2.18, 10.6, -1.85], ["Ti", 1.01, 1, 6, 1.91, 2.14, 10.1, 1.93], ["N", 1.0, 1, 5, 1.96, 2.07, 10.6, -1.69], ["Ti", 1.04, 1, 5, 2.0, 2.08, 10.8, 1.67], ["N", -0.57, 1, 5, 2.03, 2.15, 11.5, -1.8], ["Ti", -0.4, 1, 6, 1.94, 2.1, 9.4, 1.93], ["N", -0.43, 1, 6, 2.02, 2.13, 9.9, -1.84], ["Ti", -0.64, 1, 5, 1.99, 2.1, 11.0, 1.83], ["Ti", "bulk", null, 6, 2.12, 2.12, 9.5, 1.83], ["N", "bulk", null, 6, 2.12, 2.12, 9.5, -1.83]]}, "r²SCAN_other_forms": [{"repeat_in_coincidence_cells": 1, "boundary_energy_J_m2": 2.47, "excess_volume_A3_per_A2": 0.6}, {"repeat_in_coincidence_cells": 1, "boundary_energy_J_m2": 2.471, "excess_volume_A3_per_A2": 0.62}], "r²SCAN_structure": {"about": "The relaxed bicrystal, in Cartesian Å. One boundary lies at z = 12.57, and the other at about 0.", "cell": [[5.183, 0.0, 0.0], [0.0, 14.037, 0.0], [0.0, 0.0, 25.136]], "atoms": ["N 3.60 11.00 0.90", "Ti 3.66 4.02 0.97", "N 4.52 5.78 1.00", "Ti 0.05 7.74 1.01", "Ti 4.42 12.85 1.04", "N 0.19 0.68 1.07", "N 0.95 9.63 1.31", "Ti 0.96 2.56 1.33", "N 1.92 4.54 1.66", "Ti 1.94 11.47 1.71", "N 2.77 13.41 2.01", "Ti 2.88 6.42 2.11", "N 3.69 8.29 2.30", "Ti 3.64 1.25 2.35", "Ti 4.47 10.19 2.49", "N 4.58 3.22 2.52", "N 0.19 12.16 2.72", "Ti 0.36 5.15 2.75", "Ti 1.12 0.04 2.94", "N 1.09 7.06 2.95", "Ti 1.94 8.91 3.15", "N 1.93 1.94 3.22", "N 2.75 10.87 3.51", "Ti 2.80 3.82 3.58", "N 3.68 5.78 3.80", "Ti 3.67 12.78 3.82", "N 4.54 0.66 4.06", "Ti 4.60 7.69 4.07", "Ti 0.23 2.57 4.28", "N 0.22 9.59 4.29", "Ti 1.04 11.51 4.54", "N 1.09 4.50 4.59", "N 1.92 13.43 4.82", "Ti 1.92 6.44 4.87", "N 2.80 8.32 5.08", "Ti 2.78 1.30 5.11", "Ti 3.63 10.23 5.35", "N 3.69 3.20 5.37", "Ti 4.53 5.14 5.62", "N 4.53 12.14 5.62", "Ti 0.20 0.02 5.86", "N 0.23 7.04 5.91", "Ti 1.05 8.97 6.12", "N 1.08 1.94 6.14", "N 1.93 10.87 6.38", "Ti 1.95 3.86 6.38", "Ti 2.81 12.78 6.63", "N 2.82 5.76 6.67", "N 3.67 0.66 6.92", "Ti 3.70 7.66 6.92", "N 4.53 9.59 7.14", "Ti 4.56 2.57 7.19", "N 0.21 4.50 7.42", "Ti 0.23 11.50 7.43", "N 1.07 13.44 7.67", "Ti 1.13 6.40 7.71", "Ti 1.97 1.30 7.96", "N 1.95 8.31 7.97", "Ti 2.83 10.20 8.18", "N 2.82 3.21 8.23", "N 3.66 12.14 8.46", "Ti 3.68 5.13 8.51", "N 4.53 7.04 8.76", "Ti 4.51 0.02 8.77", "Ti 0.14 8.95 8.98", "N 0.21 1.94 9.00", "N 1.06 10.87 9.21", "Ti 1.05 3.86 9.24", "Ti 1.93 12.82 9.47", "N 1.98 5.77 9.55", "N 2.84 0.66 9.84", "Ti 2.79 7.70 9.92", "N 3.68 9.57 10.09", "Ti 3.63 2.57 10.13", "Ti 4.47 11.49 10.34", "N 4.55 4.47 10.34", "N 0.20 13.41 10.56", "Ti 0.26 6.40 10.59", "Ti 1.11 1.33 10.70", "N 1.06 8.34 10.76", "Ti 1.93 10.26 10.87", "N 1.93 3.23 10.96", "N 2.84 12.15 11.28", "Ti 2.78 5.17 11.31", "Ti 3.82 0.03 11.66", "N 3.79 6.97 11.74", "Ti 4.70 8.83 11.93", "N 4.59 1.88 12.00", "N 0.24 10.82 12.13", "Ti 0.33 3.73 12.17", "Ti 1.16 12.62 12.17", "N 1.12 5.64 12.22", "N 1.58 3.04 13.47", "Ti 1.52 10.02 13.54", "N 0.67 8.25 13.57", "Ti 5.13 6.29 13.58", "Ti 0.76 1.19 13.60", "N 4.99 13.36 13.64", "N 4.23 4.41 13.88", "Ti 4.22 11.48 13.90", "N 3.26 9.50 14.23", "Ti 3.25 2.57 14.28", "N 2.41 0.63 14.57", "Ti 2.30 7.62 14.68", "N 1.49 5.75 14.87", "Ti 1.54 12.78 14.91", "Ti 0.71 3.85 15.06", "N 0.61 10.82 15.09", "N 5.00 1.87 15.29", "Ti 4.82 8.89 15.32", "Ti 4.06 14.00 15.51", "N 4.10 6.97 15.52", "Ti 3.24 5.12 15.72", "N 3.26 12.09 15.79", "N 2.43 3.17 16.08", "Ti 2.38 10.22 16.15", "N 1.51 8.26 16.37", "Ti 1.51 1.25 16.38", "N 0.65 13.38 16.63", "Ti 0.58 6.35 16.64", "Ti 4.95 11.46 16.85", "N 4.97 4.45 16.86", "Ti 4.14 2.53 17.11", "N 4.09 9.54 17.16", "N 3.26 0.61 17.39", "Ti 3.26 7.60 17.43", "N 2.38 5.72 17.65", "Ti 2.40 12.73 17.68", "Ti 1.56 3.80 17.92", "N 1.49 10.83 17.94", "Ti 0.66 8.90 18.19", "N 0.65 1.90 18.19", "Ti 4.98 14.01 18.43", "N 4.95 7.00 18.48", "Ti 4.13 5.07 18.69", "N 4.10 12.10 18.70", "N 3.26 3.16 18.94", "Ti 3.23 10.17 18.95", "Ti 2.38 1.25 19.20", "N 2.36 8.27 19.23", "N 1.51 13.38 19.49", "Ti 1.49 6.38 19.49", "N 0.66 4.44 19.71", "Ti 0.62 11.47 19.75", "N 4.97 9.54 19.99", "Ti 4.95 2.53 20.00", "N 4.11 0.60 20.24", "Ti 4.06 7.64 20.28", "Ti 3.21 12.74 20.53", "N 3.23 5.72 20.54", "Ti 2.36 3.83 20.74", "N 2.37 10.83 20.80", "N 1.52 1.89 21.03", "Ti 1.50 8.91 21.07", "N 0.66 7.00 21.32", "Ti 0.68 14.01 21.34", "Ti 5.04 5.08 21.55", "N 4.97 12.10 21.57", "N 4.13 3.17 21.78", "Ti 4.14 10.17 21.81", "Ti 3.25 1.21 22.04", "N 3.21 8.27 22.12", "N 2.35 13.38 22.41", "Ti 2.39 6.33 22.48", "N 1.50 4.47 22.65", "Ti 1.55 11.46 22.70", "Ti 0.71 2.55 22.91", "N 0.64 9.57 22.91", "N 4.98 0.63 23.13", "Ti 4.92 7.63 23.16", "Ti 4.08 12.71 23.27", "N 4.13 5.70 23.33", "Ti 3.25 3.78 23.43", "N 3.25 10.81 23.52", "N 2.35 1.89 23.85", "Ti 2.40 8.86 23.88", "Ti 1.36 14.01 24.23", "N 1.40 7.07 24.31", "Ti 0.48 5.21 24.49", "N 0.60 12.16 24.57", "N 4.95 3.21 24.70", "Ti 4.86 10.31 24.73", "Ti 4.03 1.41 24.74", "N 4.07 8.40 24.79"]}, "notes_on_the_results": {"doubts": ["In r²SCAN, PBEsol and RPBE the cleaved cell is spin-polarised."]}, "run_times": ["search for the boundary's low forms, on the learned potential NEP89 (in LAMMPS) and the learned potential PET-MAD, 2 runs: 707 to 739 s each on 16 vCPUs (Intel Xeon).", "r²SCAN relaxation of the bulk, in our DFT code (2 atoms): 16 s on 16 vCPUs (AMD EPYC).", "r²SCAN relaxation of one form of the boundary, with single points of it and of the perfect crystal, in our DFT code, 3 runs (184 atoms): 712 to 1,300 s each on 32 vCPUs (AMD EPYC, AMD EPYC 9755, Intel Xeon).", "r²SCAN single points of the bicrystal and the perfect crystal, in our DFT code (184 atoms): 4,208 s on 32 vCPUs (Intel Xeon).", "search for the weakest cut, on the learned potential PET-MAD (184 atoms): 217 s on 16 vCPUs (AMD EPYC).", "r²SCAN relaxation and single point of the cleaved cell, in our DFT code (184 atoms): 7,822 s on 32 vCPUs (AMD EPYC).", "PBEsol relaxation of the bulk, in our DFT code (2 atoms): 14 s on 16 vCPUs (AMD EPYC).", "PBEsol single points of the bicrystal and the perfect crystal, in our DFT code (184 atoms): 46 s on one H100.", "PBEsol single point of the cleaved cell, in our DFT code (184 atoms): 61 s on one H100.", "RPBE relaxation of the bulk, in our DFT code (2 atoms): 17 s on 16 vCPUs (AMD EPYC).", "RPBE single points of the bicrystal and the perfect crystal, in our DFT code (184 atoms): 43 s on one H100.", "RPBE single point of the cleaved cell, in our DFT code (184 atoms): 69 s on one H100.", "r²SCAN single points of the bicrystal and the perfect crystal, in our DFT code, 2 runs (184 atoms): 92 s each on one H100.", "search for the perfect crystal's weakest flat cut, on the learned potential PET-MAD (108 atoms): 39 s on 8 vCPUs (Intel Xeon).", "r²SCAN relaxation and single point of the cleaved cell, in our DFT code (108 atoms): 127 s on one H100."]}